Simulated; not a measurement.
{"formula": "Sr3As4S9", "space_group": "Pna2_1", "property": "effective masses", "method": {"name": "r²SCAN without spin–orbit coupling or phonons, as the bare bands' conductivity masses, averaged over each edge's carriers at 300 K", "program": "The DFT code and BoltzTraP2 26.3.1", "known_error": "We have no test on bands as narrow as its holes', whose masses depend strongly on the functional, and whose real carriers often hop as small polarons, while in our tests the electrons' masses of 12 semiconductors were 8% off HSE06's."}, "notes": ["A carrier's mass is the harmonic mean over directions.", "The distance to the next band is the least at one k-point, among the states within 0.1 eV of the edge.", "A density-of-states mass gives the effective density of states at 300 K, and can lie under the conductivity mass where a band isn't parabolic.", "Coordinates of k are in the reciprocal axes of the conventional cell.", "The remaining notes are on the crystal's structure and ground state.", "The gap in r²SCAN is typically 20 to 30% too narrow, by our tests."], "values": {"electron_mass_mₑ": 1.4, "electron_masses_by_direction_mₑ": {"along c": 0.62, "along b": 3.6, "along a": 5.8}, "electron_density_of_states_mass_mₑ": 1.5, "effective_density_of_conduction_states_at_300_K_per_cm3": 4.5e+19, "conduction_bottom_at": "Γ", "distance_to_the_next_conduction_band_eV": 0.0, "hole_mass_mₑ": 8.4, "hole_masses_by_direction_mₑ": {"along c": 4.1, "along a": 12, "along b": 35}, "hole_density_of_states_mass_mₑ": 6.0, "effective_density_of_valence_states_at_300_K_per_cm3": 3.7e+20, "valence_top_at": "near k = (0, 0, 0.46)", "distance_to_the_next_valence_band_eV": 0.0}, "structure": {"cell": {"a": 15.735, "b": 24.022, "c": 4.174}, "sites": [["Sr", "4a", 0.0562, 0.2302, 0], ["Sr", "4a", 0.1275, 0.0479, 0.0187], ["Sr", "4a", 0.1729, 0.6748, 0.5047], ["As", "4a", 0.0334, 0.3812, 0.4273], ["As", "4a", 0.0917, 0.8939, 0.9057], ["As", "4a", 0.1528, 0.5215, 0.9249], ["As", "4a", 0.2387, 0.3227, 0.4261], ["S", "4a", 0.0431, 0.1363, 0.4814], ["S", "4a", 0.0391, 0.7014, -0.0018], ["S", "4a", 0.0504, 0.5757, 0.5653], ["S", "4a", 0.0656, 0.9606, 0.5505], ["S", "4a", 0.1346, 0.3474, 0.0601], ["S", "4a", 0.1466, 0.8172, 0.5839], ["S", "4a", 0.2064, 0.2316, 0.4857], ["S", "4a", 0.2166, 0.4738, 0.5551], ["S", "4a", 0.2461, 0.5942, 0.0016]], "relaxed_in": "r²SCAN", "starting_structure": "a guess, made by putting other elements into another crystal's structure, and relaxing or resizing it with learned potentials"}, "ground_state": {"method": "r²SCAN", "program": "dft", "energy_above_hull_meV_per_atom": 5, "magnetic_order": "none"}, "run_times": {"this_property": ["r²SCAN single point with band energies, 5 runs (64 atoms, 8 k-points): from 2.4 min (bands at 18 k-points) to 22 min (bands at 320 k-points) on 16 vCPUs, summing to 47 min.", "BoltzTraP2, band interpolation and Boltzmann transport (64 atoms, 17 bands, 171 irreducible k-points): 2 s on 4 vCPUs (AMD EPYC).", "Together these used 13 vCPU-hours."]}}